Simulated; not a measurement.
{"subject": "Diffusion of Ag's own atoms along the Σ5 (210)[001] symmetric tilt boundary of Ag (fcc)", "series": ["Solutes and the host's own atoms diffusing along the Σ5 (210)[001] symmetric tilt boundary of Ag (fcc), in which the moving element changes", "Diffusion of the host's own atoms along grain boundaries of Ag (fcc), in which the boundary changes", "Diffusion of the host's own atoms along the Σ5 (210)[001] symmetric tilt boundary of metals, in which the host changes"], "method": "Plane-wave PAW r²SCAN, at a cutoff of 420 eV, with no spin–orbit coupling, zero-point energy, tunnelling or entropy. The periodic cell has 116 sites and one defect, 8.2 Å from its images. Its size is fixed, as are the atoms at its second boundary, 13.6 Å away. The perfect crystal's cell has 108 sites, and meshes that are about as dense. A learned potential proposed the defect's forms and the hops between them, some of several atoms at once, within about 4.5 Å of the boundary. An optimiser of ours then relaxed on r²SCAN's forces the forms that might be lowest, and the forms and saddles of the lowest routes, aiming at 0.03 eV/Å, on 5 k-points and with a Gaussian smearing of 0.25 eV. Those runs had no spin. Hops in which atoms pass from site to site in a ring round the cell were left out. Each relaxed hop was traced from end to end, in steps that move no atom by more than about 1 Å, so a short one may have no points but its ends and its top. No frequencies were calculated. Each energy is a single point on 27 k-points, with a search for lower electronic states, extrapolated from a smearing of 0.15 eV. There the program solves a few k-points and interpolates to the rest, and the search's trials take a coarser mesh. The other methods are such single points on r²SCAN's deciding structures, on 27 k-points, scaled to their own volume of Ag: PBEsol (330 eV, lengths × 0.9869) and RPBE (330 eV, lengths × 1.0255). Lengths, charges and moments are r²SCAN's. A route is a chain of hops that carries the defect on without end, at least partly along the named direction, and its migration barrier is its highest point over that defect's lowest form. An activation energy adds the cost of forming that defect, with the host's atoms taken from or given to the perfect crystal.", "known_errors": "In random cases without a gap, a second search, twice as hard and on another potential, changed the easiest direction's value by 0.03 eV on average (2% of the mean value), and by over 0.1 eV in 4 of 32, and the other direction's by 0.02 eV on average (1% of the mean value), and by over 0.1 eV in 3 of 32. In tests, mostly of metals' grain boundaries, a new search in a cell of about twice the area changed the easiest direction's value by 0.15 eV on average (8% of the mean value), and by over 0.1 eV in 7 of 12, and the other direction's by 0.13 eV on average (6% of the mean value), and by over 0.1 eV in 3 of 11. One ordered boundary or interface at 0 K isn't a real one, which is more disordered and has many routes.", "lab_check": "This sort missed its lab check, of activation energies in metals. Differences between guests in one metal were off by 0.41 eV, or 148% of their measured size. Differences between metals' self-diffusion were off by 0.50 eV, or 54% of their measured size. Most guests' measurements are of the triple product, which includes segregation, and were compared with the route's top over the guest in the perfect crystal. The median of three of our higher-energy boundaries stood for a polycrystal. Each was taken in its easiest direction, though a real polycrystal needs the harder ones too.", "clean_boundary": {"method": "r²SCAN", "crystal": "fcc", "sigma": 5, "disorientation_deg": 36.87, "energy_J_m2": 0.581, "excess_volume_A": 0.32, "work_of_separation_J_m2": 1.65, "roomiest_hole_radius_A": 2.2, "roomiest_hole_radius_in_the_bulk_A": 2.05, "repeat_in_coincidence_cells": 4, "found_by": "A search of 2,314 trials on interatomic potentials, ranked by the learned PET-MAD, varied the grains' slide, the boundary's number of atoms and its repeat, at the crystal's composition. r²SCAN relaxed the lowest candidates, and this is the lowest of those that ended soundly, or the simplest that ties with it. Another form lies within 3% of its energy."}, "doubts": ["Some of these results are doubtful; see the notes after them."], "in_the_perfect_crystal": [{"defect": "the Ag vacancy", "searched": {"PET-MAD": {"starts": 5, "forms": 1, "paths": 1}, "r²SCAN": {"forms": 1, "paths": 1}}, "forms": [{"form": "A", "emptiest_Ag_site_before_it_was_emptied": {"neighbours_A": {"Ag": [2.9, 2.9, 2.9, 2.9, 2.9, 2.9, 2.9, 2.9, 2.9, 2.9, 2.9, 2.9]}, "next_atom_beyond_those_A": 4.11, "Voronoi_volume_A3": 17.3}, "nearest_atom_to_that_site_now_A": 2.86, "over_the_lowest_form_eV": {"r²SCAN": 0.0}}], "formation_energy_eV": {"r²SCAN": 0.84, "PBEsol": 0.99, "RPBE": 0.66}, "main_hops": [{"hop": 1, "between_forms": ["A", "A"], "atoms_that_move_A": [["Ag", 2.83]], "Ag_at_the_top": {"neighbours_A": {"Ag": [2.68, 2.68, 2.68, 2.68, 3.12, 3.12, 3.12, 3.12]}, "next_atom_beyond_those_A": 3.8, "Voronoi_volume_A3": 21.7, "Bader_charge_e": 0.03}, "top_over_its_two_ends_eV": {"r²SCAN": [0.61, 0.61]}, "top_over_the_lowest_form_eV": {"r²SCAN": 0.61}}], "lowest_route_in_any_direction": {"hops_in_a_repeat": 1, "repeat_A": 2.9, "highest_hop": 1, "migration_barrier_eV": {"r²SCAN": 0.61, "PBEsol": 0.72, "RPBE": 0.52}}}, {"defect": "the Ag interstitial", "searched": {"PET-MAD": {"starts": 36, "forms": 2, "paths": 397}, "r²SCAN": {"forms": 1, "paths": 1, "further_tops_looked_at": 5}}, "forms": [{"form": "A", "Ag_atom_farthest_off_a_site": {"neighbours_A": {"Ag": [2.46, 2.57, 2.58, 2.58, 2.58, 2.85, 3.03, 3.04, 3.05, 3.05]}, "next_atom_beyond_those_A": 4.12, "Voronoi_volume_A3": 15.5, "from_the_nearest_Ag_site_A": 1.23, "Bader_charge_e": -0.05}, "host_atoms_well_off_their_sites": 2, "over_the_lowest_form_eV": {"r²SCAN": 0.0}}], "formation_energy_eV": {"r²SCAN": 2.99, "PBEsol": 3.49, "RPBE": 2.56}, "main_hops": [{"hop": 1, "between_forms": ["A", "A"], "atoms_that_move_A": [["Ag", 1.16], ["Ag", 0.91], ["Ag", 0.91]], "Ag_at_the_top": {"neighbours_A": {"Ag": [2.49, 2.49, 2.55, 2.56, 2.65, 2.65, 3.02, 3.03]}, "next_atom_beyond_those_A": 3.53, "Voronoi_volume_A3": 15.6, "Bader_charge_e": -0.05}, "top_over_its_two_ends_eV": {"r²SCAN": [0.07, 0.07]}, "top_over_the_lowest_form_eV": {"r²SCAN": 0.07}}], "lowest_route_in_any_direction": {"hops_in_a_repeat": 2, "repeat_A": 4.11, "highest_hop": 1, "migration_barrier_eV": {"r²SCAN": 0.07, "PBEsol": 0.09, "RPBE": 0.07}}}], "at_the_boundary": [{"defect": "the Ag vacancy", "searched": {"PET-MAD": {"starts": 51, "forms": 40, "paths": 369}, "r²SCAN": {"forms": 12, "paths": 9, "further_tops_looked_at": 53}}, "forms": [{"form": "A", "emptiest_Ag_site_before_it_was_emptied": {"height_A": 0.56, "neighbours_A": {"Ag": [2.69, 2.73, 2.78, 2.78, 2.79, 2.79, 2.82, 2.86, 2.93, 2.93]}, "next_atom_beyond_those_A": 3.7, "Voronoi_volume_A3": 16.9}, "nearest_atom_to_that_site_now_A": 2.1, "host_atoms_well_off_their_sites": 1, "over_the_lowest_form_eV": {"r²SCAN": 0.0}}, {"form": "B", "emptiest_Ag_site_before_it_was_emptied": {"height_A": 0.56, "neighbours_A": {"Ag": [2.69, 2.73, 2.78, 2.78, 2.79, 2.79, 2.82, 2.86, 2.93, 2.93]}, "next_atom_beyond_those_A": 3.7, "Voronoi_volume_A3": 16.9}, "nearest_atom_to_that_site_now_A": 1.88, "host_atoms_well_off_their_sites": 4, "over_the_lowest_form_eV": {"r²SCAN": 0.01}}, {"form": "C", "emptiest_Ag_site_before_it_was_emptied": {"height_A": 0.56, "neighbours_A": {"Ag": [2.69, 2.73, 2.78, 2.78, 2.79, 2.79, 2.82, 2.86, 2.93, 2.93]}, "next_atom_beyond_those_A": 3.7, "Voronoi_volume_A3": 16.9}, "nearest_atom_to_that_site_now_A": 2.09, "host_atoms_well_off_their_sites": 1, "over_the_lowest_form_eV": {"r²SCAN": 0.03}}, {"form": "D", "emptiest_Ag_site_before_it_was_emptied": {"height_A": 0.44, "neighbours_A": {"Ag": [2.7, 2.72, 2.78, 2.81, 2.85, 2.85, 2.85, 2.94, 3.01, 3.22, 3.32]}, "next_atom_beyond_those_A": 3.94, "Voronoi_volume_A3": 18.0}, "nearest_atom_to_that_site_now_A": 1.74, "host_atoms_well_off_their_sites": 1, "over_the_lowest_form_eV": {"r²SCAN": 0.03}}, {"form": "E", "emptiest_Ag_site_before_it_was_emptied": {"height_A": 0.44, "neighbours_A": {"Ag": [2.7, 2.72, 2.78, 2.81, 2.85, 2.85, 2.85, 2.94, 3.01, 3.22, 3.32]}, "next_atom_beyond_those_A": 3.94, "Voronoi_volume_A3": 18.0}, "nearest_atom_to_that_site_now_A": 1.74, "host_atoms_well_off_their_sites": 1, "over_the_lowest_form_eV": {"r²SCAN": 0.03}}, {"form": "F", "emptiest_Ag_site_before_it_was_emptied": {"height_A": 0.43, "neighbours_A": {"Ag": [2.7, 2.72, 2.78, 2.81, 2.84, 2.85, 2.86, 2.93, 3.01, 3.25, 3.34]}, "next_atom_beyond_those_A": 3.92, "Voronoi_volume_A3": 18.0}, "nearest_atom_to_that_site_now_A": 2.27, "over_the_lowest_form_eV": {"r²SCAN": 0.23}}, {"form": "G", "emptiest_Ag_site_before_it_was_emptied": {"height_A": 0.44, "neighbours_A": {"Ag": [2.7, 2.72, 2.78, 2.81, 2.85, 2.85, 2.85, 2.94, 3.01, 3.22, 3.32]}, "next_atom_beyond_those_A": 3.94, "Voronoi_volume_A3": 18.0}, "nearest_atom_to_that_site_now_A": 2.26, "over_the_lowest_form_eV": {"r²SCAN": 0.23}}, {"form": "H", "emptiest_Ag_site_before_it_was_emptied": {"height_A": 0.44, "neighbours_A": {"Ag": [2.7, 2.72, 2.78, 2.81, 2.85, 2.85, 2.85, 2.94, 3.01, 3.22, 3.32]}, "next_atom_beyond_those_A": 3.94, "Voronoi_volume_A3": 18.0}, "nearest_atom_to_that_site_now_A": 2.18, "host_atoms_well_off_their_sites": 1, "over_the_lowest_form_eV": {"r²SCAN": 0.24}}], "formation_energy_eV": {"r²SCAN": 0.24, "PBEsol": 0.23, "RPBE": 0.16}, "main_hops": [{"hop": 1, "between_forms": ["D", "G"], "atoms_that_move_A": [["Ag", 1.95], ["Ag", 0.85]], "Ag_at_the_top": {"height_A": 0.05, "neighbours_A": {"Ag": [2.67, 2.67, 2.75, 2.77, 2.83, 2.83, 2.99, 3.08, 3.22]}, "next_atom_beyond_those_A": 3.67, "Voronoi_volume_A3": 19.0, "Bader_charge_e": -0.03}, "top_over_its_two_ends_eV": {"r²SCAN": [0.29, 0.09]}, "top_over_the_lowest_form_eV": {"r²SCAN": 0.32}}, {"hop": 2, "between_forms": ["C", "H"], "atoms_that_move_A": [["Ag", 1.97], ["Ag", 0.9]], "Ag_at_the_top": {"height_A": 0.07, "neighbours_A": {"Ag": [2.67, 2.67, 2.75, 2.78, 2.82, 2.84, 2.96, 3.06, 3.24]}, "next_atom_beyond_those_A": 3.64, "Voronoi_volume_A3": 18.9, "Bader_charge_e": -0.03}, "top_over_its_two_ends_eV": {"r²SCAN": [0.29, 0.08]}, "top_over_the_lowest_form_eV": {"r²SCAN": 0.32}}, {"hop": 3, "between_forms": ["D", "F"], "atoms_that_move_A": [["Ag", 1.97], ["Ag", 0.86]], "Ag_at_the_top": {"height_A": 0.05, "neighbours_A": {"Ag": [2.66, 2.67, 2.75, 2.78, 2.83, 2.83, 3.0, 3.09, 3.23]}, "next_atom_beyond_those_A": 3.71, "Voronoi_volume_A3": 19.1, "Bader_charge_e": -0.03}, "top_over_its_two_ends_eV": {"r²SCAN": [0.3, 0.1]}, "top_over_the_lowest_form_eV": {"r²SCAN": 0.33}}, {"hop": 4, "between_forms": ["C", "F"], "atoms_that_move_A": [["Ag", 1.92], ["Ag", 1.27], ["Ag", 0.82]], "Ag_at_the_top": {"height_A": 0.01, "neighbours_A": {"Ag": [2.69, 2.71, 2.72, 2.73, 2.81, 2.81, 3.12, 3.27, 3.28]}, "next_atom_beyond_those_A": 3.65, "Voronoi_volume_A3": 19.7, "Bader_charge_e": -0.02}, "top_over_its_two_ends_eV": {"r²SCAN": [0.31, 0.12]}, "top_over_the_lowest_form_eV": {"r²SCAN": 0.34}}, {"hop": 5, "between_forms": ["D", "G"], "atoms_that_move_A": [["Ag", 2.41], ["Ag", 2.34], ["Ag", 1.55]], "Ag_at_the_top": {"height_A": 0.52, "neighbours_A": {"Ag": [2.67, 2.77, 2.77, 2.78, 2.88, 2.9, 3.14, 3.15, 3.31]}, "next_atom_beyond_those_A": 3.54, "Voronoi_volume_A3": 20.5, "Bader_charge_e": 0.0}, "top_over_its_two_ends_eV": {"r²SCAN": [0.33, 0.14]}, "top_over_the_lowest_form_eV": {"r²SCAN": 0.36}}], "lowest_route_along_[001]": {"hops_in_a_repeat": 5, "repeat_A": {"[001]": 8.21, "[1-20]": 0.0}, "highest_hop": 4, "migration_barrier_eV": {"r²SCAN": 0.34, "PBEsol": 0.42, "RPBE": 0.29}}, "lowest_route_along_[1-20]": {"highest_hop": 5, "migration_barrier_eV": {"r²SCAN": 0.36, "PBEsol": 0.44, "RPBE": 0.3}}}, {"defect": "the Ag interstitial", "searched": {"PET-MAD": {"starts": 196, "forms": 38, "paths": 1340}, "r²SCAN": {"forms": 21, "paths": 8, "further_tops_looked_at": 133}}, "forms": [{"form": "A", "Ag_atom_farthest_off_a_site": {"height_A": 0.97, "neighbours_A": {"Ag": [2.59, 2.69, 2.73, 2.76, 2.79, 2.85, 2.87, 2.9, 2.93, 3.15]}, "next_atom_beyond_those_A": 3.75, "Voronoi_volume_A3": 17.1, "from_the_nearest_Ag_site_A": 2.11, "Bader_charge_e": -0.03}, "host_atoms_well_off_their_sites": 8, "over_the_lowest_form_eV": {"r²SCAN": 0.0}}, {"form": "B", "Ag_atom_farthest_off_a_site": {"height_A": 0.95, "neighbours_A": {"Ag": [2.58, 2.65, 2.77, 2.77, 2.81, 2.81, 2.85, 2.93, 2.93, 3.1]}, "next_atom_beyond_those_A": 3.78, "Voronoi_volume_A3": 16.9, "from_the_nearest_Ag_site_A": 2.13, "Bader_charge_e": -0.04}, "host_atoms_well_off_their_sites": 6, "over_the_lowest_form_eV": {"r²SCAN": 0.02}}, {"form": "C", "Ag_atom_farthest_off_a_site": {"height_A": 0.58, "neighbours_A": {"Ag": [2.76, 2.76, 2.82, 2.82, 2.84, 2.88, 2.93, 2.96, 2.97, 2.98, 2.98, 3.05]}, "next_atom_beyond_those_A": 3.98, "Voronoi_volume_A3": 17.0, "from_the_nearest_Ag_site_A": 1.81, "Bader_charge_e": -0.0}, "host_atoms_well_off_their_sites": 6, "over_the_lowest_form_eV": {"r²SCAN": 0.02}}, {"form": "D", "Ag_atom_farthest_off_a_site": {"height_A": 0.97, "neighbours_A": {"Ag": [2.59, 2.7, 2.73, 2.76, 2.8, 2.84, 2.86, 2.89, 2.93, 3.15]}, "next_atom_beyond_those_A": 3.75, "Voronoi_volume_A3": 17.1, "from_the_nearest_Ag_site_A": 2.11, "Bader_charge_e": -0.03}, "host_atoms_well_off_their_sites": 8, "over_the_lowest_form_eV": {"r²SCAN": 0.02}}, {"form": "E", "Ag_atom_farthest_off_a_site": {"height_A": 0.68, "neighbours_A": {"Ag": [2.67, 2.67, 2.68, 2.76, 2.77, 2.78, 2.82, 2.83, 2.84, 3.1]}, "next_atom_beyond_those_A": 3.72, "Voronoi_volume_A3": 16.5, "from_the_nearest_Ag_site_A": 1.87, "Bader_charge_e": -0.04}, "host_atoms_well_off_their_sites": 7, "over_the_lowest_form_eV": {"r²SCAN": 0.09}}, {"form": "F", "Ag_atom_farthest_off_a_site": {"height_A": 0.78, "neighbours_A": {"Ag": [2.65, 2.67, 2.7, 2.7, 2.75, 2.75, 2.77, 2.77, 2.89, 3.23]}, "next_atom_beyond_those_A": 3.64, "Voronoi_volume_A3": 16.1, "from_the_nearest_Ag_site_A": 1.92, "Bader_charge_e": -0.05}, "host_atoms_well_off_their_sites": 4, "over_the_lowest_form_eV": {"r²SCAN": 0.09}}, {"form": "G", "Ag_atom_farthest_off_a_site": {"height_A": 1.03, "neighbours_A": {"Ag": [2.61, 2.69, 2.7, 2.72, 2.76, 2.78, 2.84, 2.85, 2.92, 2.98]}, "next_atom_beyond_those_A": 3.83, "Voronoi_volume_A3": 16.2, "from_the_nearest_Ag_site_A": 2.05, "Bader_charge_e": -0.04}, "host_atoms_well_off_their_sites": 1, "over_the_lowest_form_eV": {"r²SCAN": 0.1}}, {"form": "H", "Ag_atom_farthest_off_a_site": {"height_A": 0.73, "neighbours_A": {"Ag": [2.67, 2.68, 2.7, 2.75, 2.77, 2.84, 2.9, 2.95, 2.98, 3.04, 3.13]}, "next_atom_beyond_those_A": 3.68, "Voronoi_volume_A3": 16.8, "from_the_nearest_Ag_site_A": 1.76, "Bader_charge_e": -0.02}, "host_atoms_well_off_their_sites": 4, "over_the_lowest_form_eV": {"r²SCAN": 0.1}}, {"form": "I", "Ag_atom_farthest_off_a_site": {"height_A": 0.76, "neighbours_A": {"Ag": [2.65, 2.67, 2.69, 2.72, 2.74, 2.76, 2.77, 2.79, 2.88, 3.2]}, "next_atom_beyond_those_A": 3.65, "Voronoi_volume_A3": 16.2, "from_the_nearest_Ag_site_A": 1.92, "Bader_charge_e": -0.05}, "host_atoms_well_off_their_sites": 4, "over_the_lowest_form_eV": {"r²SCAN": 0.12}}, {"form": "J", "Ag_atom_farthest_off_a_site": {"height_A": 0.88, "neighbours_A": {"Ag": [2.62, 2.68, 2.69, 2.69, 2.75, 2.81, 2.84, 2.84, 2.97, 3.14]}, "next_atom_beyond_those_A": 3.46, "Voronoi_volume_A3": 16.6, "from_the_nearest_Ag_site_A": 1.38, "Bader_charge_e": -0.03}, "host_atoms_well_off_their_sites": 2, "over_the_lowest_form_eV": {"r²SCAN": 0.16}}, {"form": "K", "Ag_atom_farthest_off_a_site": {"height_A": 0.89, "neighbours_A": {"Ag": [2.62, 2.68, 2.69, 2.69, 2.75, 2.81, 2.83, 2.85, 2.97, 3.12]}, "next_atom_beyond_those_A": 3.49, "Voronoi_volume_A3": 16.7, "from_the_nearest_Ag_site_A": 1.47, "Bader_charge_e": -0.03}, "host_atoms_well_off_their_sites": 5, "over_the_lowest_form_eV": {"r²SCAN": 0.16}}], "formation_energy_eV": {"r²SCAN": 0.31, "PBEsol": 0.33, "RPBE": 0.28}, "main_hops": [{"hop": 1, "between_forms": ["F", "A"], "atoms_that_move_A": [["Ag", 0.85], ["Ag", 0.83]], "Ag_at_the_top": {"height_A": 0.98, "neighbours_A": {"Ag": [2.75, 2.76, 2.77, 2.81, 2.94, 2.98, 3.03, 3.04, 3.19, 3.25, 3.31, 3.4]}, "next_atom_beyond_those_A": 3.48, "Voronoi_volume_A3": 19.1, "Bader_charge_e": 0.04}, "top": "Its higher end, as no barrier was found between the two.", "top_over_its_two_ends_eV": {"r²SCAN": [0.0, 0.09]}, "top_over_the_lowest_form_eV": {"r²SCAN": 0.09}}, {"hop": 2, "between_forms": ["G", "A"], "atoms_that_move_A": [["Ag", 0.97], ["Ag", 0.9], ["Ag", 0.9], ["Ag", 0.83], ["Ag", 0.82]], "Ag_at_the_top": {"height_A": 0.02, "neighbours_A": {"Ag": [2.72, 2.73, 2.78, 2.79, 2.82, 2.88, 2.96, 2.98, 3.13, 3.37]}, "next_atom_beyond_those_A": 3.81, "Voronoi_volume_A3": 18.8, "Bader_charge_e": -0.02}, "top": "Its higher end, as no barrier was found between the two.", "top_over_its_two_ends_eV": {"r²SCAN": [0.0, 0.1]}, "top_over_the_lowest_form_eV": {"r²SCAN": 0.1}}, {"hop": 3, "between_forms": ["E", "H"], "atoms_that_move_A": [["Ag", 1.06], ["Ag", 1.01], ["Ag", 0.9], ["Ag", 0.88], ["Ag", 0.86]], "Ag_at_the_top": {"height_A": 0.97, "neighbours_A": {"Ag": [2.79, 2.8, 2.81, 2.89, 2.9, 3.07, 3.08, 3.09, 3.11, 3.16]}, "next_atom_beyond_those_A": 3.6, "Voronoi_volume_A3": 20.1, "Bader_charge_e": 0.03}, "top_over_its_two_ends_eV": {"r²SCAN": [0.08, 0.06]}, "top_over_the_lowest_form_eV": {"r²SCAN": 0.16}}, {"hop": 4, "between_forms": ["F", "K"], "atoms_that_move_A": [["Ag", 1.48], ["Ag", 1.33], ["Ag", 1.01], ["Ag", 0.99], ["Ag", 0.81]], "Ag_at_the_top": {"height_A": 0.34, "neighbours_A": {"Ag": [2.71, 2.71, 2.78, 2.79, 2.79, 2.79, 2.94, 2.97, 3.1, 3.16, 3.44, 3.47]}, "next_atom_beyond_those_A": 4.17, "Voronoi_volume_A3": 17.9, "Bader_charge_e": -0.02}, "top_over_its_two_ends_eV": {"r²SCAN": [0.12, 0.06]}, "top_over_the_lowest_form_eV": {"r²SCAN": 0.22}}, {"hop": 5, "between_forms": ["G", "K"], "atoms_that_move_A": [["Ag", 1.45], ["Ag", 1.3], ["Ag", 0.95], ["Ag", 0.9], ["Ag", 0.89]], "Ag_at_the_top": {"height_A": 0.31, "neighbours_A": {"Ag": [2.7, 2.71, 2.78, 2.78, 2.79, 2.8, 2.93, 2.94, 3.07, 3.2]}, "next_atom_beyond_those_A": 3.49, "Voronoi_volume_A3": 17.9, "Bader_charge_e": -0.02}, "top_over_its_two_ends_eV": {"r²SCAN": [0.13, 0.07]}, "top_over_the_lowest_form_eV": {"r²SCAN": 0.22}}, {"hop": 6, "between_forms": ["C", "H"], "atoms_that_move_A": [["Ag", 1.63], ["Ag", 1.27], ["Ag", 1.0], ["Ag", 0.98], ["Ag", 0.91], ["Ag", 0.85]], "Ag_at_the_top": {"height_A": 0.18, "neighbours_A": {"Ag": [2.75, 2.75, 2.77, 2.8, 2.88, 2.89, 2.93, 3.18, 3.29, 3.34]}, "next_atom_beyond_those_A": 3.51, "Voronoi_volume_A3": 19.5, "Bader_charge_e": 0.01}, "top": "A saddle that converged only to 0.17 eV/Å.", "top_over_its_two_ends_eV": {"r²SCAN": [0.23, 0.15]}, "top_over_the_lowest_form_eV": {"r²SCAN": 0.25}}, {"hop": 7, "between_forms": ["E", "C"], "atoms_that_move_A": [["Ag", 2.41], ["Ag", 1.74], ["Ag", 1.56], ["Ag", 1.06]], "Ag_at_the_top": {"height_A": 0.97, "neighbours_A": {"Ag": [2.61, 2.66, 2.75, 2.76, 2.8, 2.85, 2.87, 2.92]}, "next_atom_beyond_those_A": 3.34, "Voronoi_volume_A3": 18.2, "Bader_charge_e": -0.02}, "top_over_its_two_ends_eV": {"r²SCAN": [0.33, 0.4]}, "top_over_the_lowest_form_eV": {"r²SCAN": 0.42}}], "lowest_route_along_[001]": {"highest_hop": 5, "migration_barrier_eV": {"r²SCAN": 0.22, "PBEsol": 0.3, "RPBE": 0.18}}, "lowest_route_along_[1-20]": {"highest_hop": 7, "migration_barrier_eV": {"r²SCAN": 0.42, "PBEsol": 0.51, "RPBE": 0.34}}}], "result": {"in the perfect crystal": {"carried_in_r²SCAN_by": "the Ag vacancy", "activation_energy_eV": {"r²SCAN": 1.45, "PBEsol": 1.72, "RPBE": 1.18}}, "along [001]": {"carried_in_r²SCAN_by": "the Ag interstitial", "activation_energy_eV": {"r²SCAN": 0.53, "PBEsol": 0.64, "RPBE": 0.46}}, "along [1-20]": {"carried_in_r²SCAN_by": "the Ag vacancy", "activation_energy_eV": {"r²SCAN": 0.6, "PBEsol": 0.66, "RPBE": 0.47}}, "easiest_direction_less_the_perfect_crystal_eV": {"r²SCAN": -0.91, "PBEsol": -1.08, "RPBE": -0.73}, "agreement": "The methods agree on the sign. In r²SCAN, PBEsol and RPBE the activation energy is lower along the boundary. They span 0.35 eV, or 32% of the largest.", "log10_rates": {"about": "The common logarithm of (kT/h) exp(−E/kT), per second, with that activation energy as E. The prefactor is assumed, and entropies and correlation are left out, so it may be off by a few powers of ten.", "at_100_C": {"easiest direction": {"r²SCAN": 5.7, "PBEsol": 4.2, "RPBE": 6.7, "spread": 2.5}, "perfect crystal": {"r²SCAN": -6.7, "PBEsol": -10.3, "RPBE": -3.0, "spread": 7.3}}, "at_400_C": {"easiest direction": {"r²SCAN": 9.2, "PBEsol": 8.4, "RPBE": 9.7, "spread": 1.3}, "perfect crystal": {"r²SCAN": 2.3, "PBEsol": 0.3, "RPBE": 4.3, "spread": 4.0}}}}, "structures": {"of": "the Ag interstitial, at the boundary, relaxed in r²SCAN", "cell_A": [[8.2101, 0.0, 0.0], [0.0, 9.1792, 0.0], [0.0, 0.0, 27.2499]], "boundary_at_z_A": 13.62, "symbols": "Ag Ag Ag Ag Ag Ag Ag Ag Ag Ag Ag Ag Ag Ag Ag Ag Ag Ag Ag Ag Ag Ag Ag Ag Ag Ag Ag Ag Ag Ag Ag Ag Ag Ag Ag Ag Ag Ag Ag Ag Ag Ag Ag Ag Ag Ag Ag Ag Ag Ag Ag Ag Ag Ag Ag Ag Ag Ag Ag Ag Ag Ag Ag Ag Ag Ag Ag Ag Ag Ag Ag Ag Ag Ag Ag Ag Ag Ag Ag Ag Ag Ag Ag Ag Ag Ag Ag Ag Ag Ag Ag Ag Ag Ag Ag Ag Ag Ag Ag Ag Ag Ag Ag Ag Ag Ag Ag Ag Ag Ag Ag Ag Ag Ag Ag Ag Ag", "lowest_form_A": [[0.47, 8.31, 0.43], [5.67, 8.31, 0.44], [3.07, 3.77, 0.56], [7.18, 5.92, 0.77], [3.08, 6.4, 1.29], [1.12, 1.72, 1.3], [5.04, 1.73, 1.3], [5.04, 6.32, 25.95], [1.12, 6.31, 25.95], [3.08, 1.81, 25.96], [7.18, 1.33, 26.48], [3.07, 8.36, 26.69], [5.67, 3.72, 26.81], [0.47, 3.72, 26.82], [3.08, 9.1, 2.17], [5.14, 4.61, 2.19], [1.01, 4.62, 2.19], [7.18, 0.14, 2.43], [0.97, 7.34, 3.06], [7.19, 2.84, 2.98], [5.18, 7.34, 3.06], [3.08, 2.74, 3.14], [7.18, 5.55, 3.94], [3.08, 5.54, 4.01], [1.08, 0.93, 4.06], [5.08, 0.93, 4.06], [5.14, 3.71, 4.88], [3.08, 8.25, 4.91], [1.01, 3.71, 4.88], [7.18, 8.25, 5.01], [1.0, 6.43, 5.84], [5.15, 6.43, 5.84], [7.18, 1.85, 5.75], [3.08, 1.85, 5.86], [3.08, 4.64, 6.73], [7.18, 4.62, 6.73], [1.02, 9.17, 6.79], [5.14, 9.17, 6.79], [5.16, 2.82, 7.54], [3.08, 7.35, 7.58], [1.0, 2.83, 7.54], [7.18, 7.35, 7.77], [0.92, 5.51, 8.63], [5.23, 5.51, 8.63], [7.18, 0.94, 8.49], [3.08, 0.83, 8.54], [3.08, 3.7, 9.43], [7.18, 3.73, 9.68], [5.21, 8.23, 9.66], [0.94, 8.23, 9.66], [5.09, 1.89, 10.07], [3.07, 6.45, 10.11], [1.06, 1.89, 10.07], [7.18, 6.47, 10.92], [1.14, 4.56, 11.38], [7.18, 0.29, 11.3], [3.08, -0.03, 11.37], [5.02, 4.56, 11.38], [1.08, 1.68, 12.66], [7.18, 3.57, 13.0], [5.34, 7.99, 12.89], [0.82, 7.99, 12.88], [5.08, 1.68, 12.66], [3.08, 6.33, 12.69], [9.12, 5.36, 14.11], [7.18, 0.76, 14.19], [3.08, 0.65, 14.2], [5.25, 5.36, 14.11], [1.01, 2.68, 15.16], [5.14, 2.68, 15.16], [7.18, 7.22, 14.97], [3.08, 7.23, 15.18], [5.15, -0.14, 15.93], [3.08, 4.5, 15.96], [7.18, 4.47, 15.97], [1.0, 9.04, 15.93], [7.18, 1.72, 16.9], [0.99, 6.31, 16.87], [3.08, 1.72, 16.88], [5.16, 6.31, 16.87], [1.03, 3.58, 17.82], [5.12, 3.58, 17.82], [7.18, 8.16, 17.77], [3.08, 8.18, 17.81], [3.08, 5.44, 18.68], [5.13, 0.83, 18.69], [7.18, 5.42, 18.72], [1.03, 0.83, 18.69], [7.18, 2.67, 19.6], [3.08, 2.67, 19.61], [1.01, 7.27, 19.6], [5.15, 7.27, 19.61], [5.12, 4.53, 20.51], [1.04, 4.53, 20.51], [7.18, -0.06, 20.52], [3.08, -0.06, 20.53], [3.08, 6.38, 21.38], [5.13, 1.78, 21.44], [7.18, 6.38, 21.46], [1.02, 1.78, 21.44], [7.18, 3.61, 22.28], [3.08, 3.6, 22.34], [1.01, 8.22, 22.33], [5.15, 8.23, 22.33], [5.08, 5.48, 23.2], [1.08, 5.48, 23.2], [3.08, 0.9, 23.26], [7.18, 0.91, 23.29], [3.08, 7.31, 24.1], [5.19, 2.72, 24.2], [7.18, 7.4, 24.24], [0.97, 2.72, 24.21], [7.18, 4.72, 24.83], [1.0, 9.17, 25.04], [5.15, 9.17, 25.04], [3.08, 4.49, 25.08], [3.08, 3.54, 13.25]], "top_of_the_easiest_route_A": [[0.47, 8.31, 0.43], [5.67, 8.31, 0.44], [3.07, 3.77, 0.56], [7.18, 5.92, 0.77], [3.08, 6.4, 1.29], [1.12, 1.72, 1.3], [5.04, 1.73, 1.3], [5.04, 6.32, 25.95], [1.12, 6.31, 25.95], [3.08, 1.81, 25.96], [7.18, 1.33, 26.48], [3.07, 8.36, 26.69], [5.67, 3.72, 26.81], [0.47, 3.72, 26.82], [3.09, 9.07, 2.17], [5.16, 4.56, 2.22], [1.0, 4.56, 2.22], [7.19, 0.11, 2.43], [0.97, 7.29, 3.04], [7.19, 2.78, 3.03], [5.2, 7.28, 3.04], [3.08, 2.7, 3.16], [7.2, 5.47, 3.98], [3.09, 5.45, 4.0], [1.09, 0.86, 4.04], [5.09, 0.86, 4.06], [5.16, 3.6, 4.94], [3.1, 8.16, 4.89], [1.03, 3.6, 4.95], [7.2, 8.17, 4.97], [1.04, 6.34, 5.81], [5.15, 6.33, 5.81], [7.2, 1.75, 5.8], [3.09, 1.75, 5.89], [3.1, 4.47, 6.74], [7.2, 4.47, 6.76], [1.07, 9.09, 6.72], [5.13, 9.07, 6.74], [5.16, 2.61, 7.68], [3.11, 7.21, 7.61], [1.05, 2.62, 7.73], [7.19, 7.21, 7.65], [1.06, 5.37, 8.52], [5.15, 5.35, 8.56], [7.2, 0.8, 8.5], [3.11, 0.79, 8.64], [3.14, 3.49, 9.5], [7.18, 3.45, 9.52], [5.11, 8.11, 9.43], [1.08, 8.15, 9.35], [5.16, 1.68, 10.5], [3.13, 6.28, 10.35], [1.06, 1.6, 10.58], [7.22, 6.18, 10.34], [1.07, 4.32, 11.15], [7.17, -0.19, 11.1], [3.18, -0.14, 11.5], [5.15, 4.43, 11.35], [3.16, 2.64, 12.33], [7.14, 2.74, 12.45], [5.28, 7.14, 12.09], [1.04, 7.3, 11.92], [5.51, 0.55, 13.2], [2.81, 5.31, 13.03], [9.61, 7.16, 14.55], [8.53, 0.51, 13.36], [2.9, 0.79, 14.3], [5.36, 5.18, 14.08], [1.04, 3.0, 14.66], [5.0, 2.7, 14.89], [6.91, 7.61, 14.74], [4.02, 7.49, 14.51], [5.18, 0.21, 16.07], [3.0, 4.83, 15.81], [7.29, 4.73, 15.96], [0.86, 9.36, 16.07], [7.18, 2.04, 16.75], [0.95, 6.52, 17.07], [3.0, 2.0, 16.82], [5.18, 6.51, 16.84], [1.04, 3.75, 17.7], [5.09, 3.76, 17.64], [7.13, 8.37, 17.8], [3.06, 8.34, 17.67], [3.09, 5.59, 18.63], [5.1, 1.04, 18.7], [7.12, 5.56, 18.72], [1.0, 1.01, 18.71], [7.16, 2.82, 19.54], [3.06, 2.83, 19.57], [1.01, 7.45, 19.66], [5.1, 7.43, 19.58], [5.1, 4.63, 20.46], [1.02, 4.66, 20.45], [7.15, 0.09, 20.53], [3.07, 0.08, 20.49], [3.07, 6.49, 21.37], [5.12, 1.9, 21.43], [7.16, 6.49, 21.44], [1.01, 1.9, 21.43], [7.17, 3.71, 22.24], [3.06, 3.7, 22.32], [1.0, 8.33, 22.34], [5.13, 8.32, 22.32], [5.08, 5.54, 23.18], [1.06, 5.55, 23.17], [3.07, 0.97, 23.24], [7.17, 0.99, 23.3], [3.07, 7.35, 24.1], [5.17, 2.77, 24.19], [7.18, 7.44, 24.23], [0.96, 2.77, 24.2], [7.18, 4.75, 24.82], [1.0, 9.2, 25.04], [5.14, 9.2, 25.04], [3.07, 4.51, 25.07], [7.96, 5.27, 13.32]]}, "notes_on_the_results": {"doubts": ["For the Ag vacancy, at the boundary: at its highest point along [1-20] the two sides have sheared by 0.4 Å, which one defect couldn't do to a wide boundary, so that barrier may depend on the cell's width.", "For the Ag vacancy, at the boundary: its highest hop along [1-20] moves 3 atoms at once, by 6.3 Å in all, in a cell only 8.2 Å wide, so its barrier may depend on that width.", "For the Ag interstitial, at the boundary: at its highest point along [1-20] the two sides have sheared by 0.4 Å, which one defect couldn't do to a wide boundary, so that barrier may depend on the cell's width.", "For the Ag interstitial, at the boundary: its highest hop along [1-20] moves 4 atoms at once, by 6.8 Å in all, in a cell only 8.2 Å wide, so its barrier may depend on that width."]}, "run_times": ["search for forms and paths on the learned potential PET-MAD, 2 runs (115 to 117 atoms): 2,159 to 6,040 s each on 16 vCPUs (AMD EPYC).", "r²SCAN relaxations of forms, paths and saddles in the DFT code, 99 runs (107 to 117 atoms): 90 to 2,672 s each on 8 vCPUs (AMD EPYC, AMD EPYC 9755, Intel Xeon).", "search for forms and paths on the learned potential PET-MAD, 28 runs (107 to 117 atoms): 2 to 2,481 s each on 8 vCPUs (AMD EPYC, Intel Xeon).", "r²SCAN single point, with a search for lower electronic states, in the DFT code, 33 runs (108 to 117 atoms): 186 to 1,765 s each on 16 vCPUs (AMD EPYC, AMD EPYC 9755, AMD EPYC 9R45, Intel Xeon, Intel Xeon 6975P-C, Intel Xeon Platinum 8488C).", "PBEsol stresses of the perfect crystal, for its lattice, in the DFT code (1 atoms): 7 s on 16 vCPUs (AMD EPYC).", "PBEsol single point, with a search for lower electronic states, in the DFT code, 13 runs (108 to 117 atoms): 62 to 496 s each on 16 vCPUs (AMD EPYC, Intel Xeon).", "RPBE stresses of the perfect crystal, for its lattice, in the DFT code (1 atoms): 5 s on 16 vCPUs (AMD EPYC).", "RPBE single point, with a search for lower electronic states, in the DFT code, 13 runs (108 to 117 atoms): 65 to 550 s each on 16 vCPUs (AMD EPYC, Intel Xeon).", "r²SCAN single point, with a search for lower electronic states, in the DFT code, 2 runs (107 atoms): 28 to 33 s each on one H200.", "PBEsol single point, with a search for lower electronic states, in the DFT code, 4 runs (107 to 109 atoms): 16 to 22 s each on one H200.", "RPBE single point, with a search for lower electronic states, in the DFT code, 4 runs (107 to 109 atoms): 10 to 18 s each on one H200."]}